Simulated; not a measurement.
{"material": "C2/m NbSb₂(001) on I-42m Zr₃GeO₈(001)", "family": "metals on semiconductors and insulators", "design": {"substrate": "Zr3GeO8", "film": "NbSb2", "fit": 1}, "method": "One abrupt interface between two stoichiometric slabs in vacuum, at 0 K, with the film strained to the substrate. Indices are on the axes of each space group's standard setting. Each crystal was relaxed beforehand in r²SCAN+rVV10 in VASP. The learned potential PET-MAD ranked its faces and endings, and with D3 chose the arrangement, and but for magnetic metals and some other magnets set the film's thinning and inner displacements and each slab's far face, which DFT holds as they are. r²SCAN+rVV10 in our DFT code (PAW, 480 eV, dipole correction) relaxed up to 6 Å on each side of the interface, and the same atoms of each slab alone, for up to three pairs of endings. The values are those of the pair with the highest work of separation less the cost of its two cuts, which is the potential's less what the bare slabs gain in DFT. Band edges are those of the unstrained bulk crystals in HSE06, plus any spin–orbit shift from r²SCAN in VASP, lined up by the atoms' potentials in each slab's middle, and followed to the interface along any field there.", "check_against_measurements": {"summary": "The barriers were compared with published measurements on 249 pairs, whatever face was measured and with a pair's two barriers related by its measured gap, and were 0.45 eV off for electrons and 0.53 for holes (root mean square), with the largest misses on wide gaps. Their differences between two substrates under one metal beat predicting none, though for electrons only narrowly without the gaps of over 5 eV, but those between two metals on one substrate didn't: they were 0.44 eV off against 0.38, though 70% of those measured at 0.2 eV or more had the right sign. The works were compared with those of 62 pairs, mostly from liquid drops on ceramics or glass and then raised by 28% (the median by which the solid metals' calculated surface energies exceed their liquids' measured surface tensions), and were 0.76 J/m² too high on average, most of all on nitrides, SiC and diamond, and their differences were worse than predicting none (1.04 against 0.54 J/m²). The dipole is unchecked. Where two metals' barriers were calculated to differ by 0.65 eV or more, the measured difference was typically a third of that, so a ranking of metals is the calculation's, and may not hold in real contacts. The 25 electron barriers that were calculated at 0.6 eV or less, with 1.5 eV or more for holes, were 0.5 eV too low on average. About a fifth of the library was added after this comparison: most of its magnets, ordered alloys and semimetals, every crystal of over 24 atoms, and those with Pr, Nd or a noble gas. Eleven electron barriers with those metals, seven of them Cr's, were then 0.77 eV off, or 0.43 without Cr on BN, which was 2.2 eV too low. Three more were stopped unfinished.", "properties": {"electron barrier": {"bar": "missed, with an error in a change of substrate of 0.63 eV, against a bar of 0.40 and 1.31 for predicting no change", "least_change_taken_as_resolved": "0.65 eV"}, "hole barrier": {"bar": "missed, with an error in a change of substrate of 0.80 eV, against a bar of 0.40 and 1.71 for predicting no change", "least_change_taken_as_resolved": "0.8 eV"}}, "failed": {"a barrier's change between two metals on one substrate": "an error of 0.44 eV, against a bar of 0.40 and 0.38 for predicting no change", "work of separation": "an error in a change of 1.04 J/m², against a bar of 0.45 and 0.54 for predicting no change"}}, "known_limit": "Against measurements of liquid metals on crystals with a gap, this method's works of separation did worse than predicting no change. They are those of ideal, clean faces, and can be many times the measured ones, above all on diamond, SiC and nitrides. Our DFT code often warns that a k-mesh, which is shifted off Γ, lacks the crystal's symmetry. For 107 bulk crystals with that warning, the HSE06 gaps were within 0.1 eV of VASP's. Its effect on the slabs is untested.", "warnings": ["Nothing tests how far the two crystals would react in time, or whether this interface could be grown. Other faces, endings or oxygen contents can give very different values."], "caution": "Some of these results are doubtful; see the notes after them.", "substrate": {"formula": "Zr3GeO8", "space_group": "I-42m", "lattice_lengths_A": [5.009, 5.009, 10.454], "face": "(001)", "cells_in_the_ending": 1, "outer_planes_before_relaxing": "O₂, ZrGe at 0.9 Å, O₂ at 1.9 Å, O₂ at 2.6 Å", "on_the_relaxed_bare_face": "each element's outermost atom lies at a depth of 0.0 Å for O, 0.7 Å for Ge and 0.9 Å for Zr", "hse06_gap_eV": 5.72, "r2scan_rvv10_gap_without_spin_orbit_coupling_eV": 4.58, "spin_orbit_coupling_included": true, "bare_ionisation_energy_eV": 8.66, "bare_electron_affinity_eV": 2.94}, "film": {"formula": "NbSb2", "space_group": "C2/m", "lattice_lengths_A": [10.262, 3.658, 8.371], "face": "(001)", "cells_in_the_ending": 1, "outer_planes_before_relaxing": "Nb, Sb at 0.6 Å, Sb at 2.2 Å, Nb at 2.8 Å", "on_the_relaxed_bare_face": "each element's outermost atom lies at a depth of 0.0 Å for Sb and 0.1 Å for Nb", "note": "The lattice lengths are the unstrained crystal's, and the bare levels the strained film's.", "bare_work_function_eV": 3.88}, "fit": "4 cells of NbSb₂(001) on 3 of Zr₃GeO₈(001), with [010] along [110], in 75.3 Å² and 192 atoms; the film is strained by +3.5% and −3.2% in the plane and +0.2% along its normal", "values": {"electron_barrier_eV": 1.24, "hole_barrier_eV": 4.48, "work_of_separation_J_per_m2": 1.78, "shortest_distance_across_A": 2.05, "interface_dipole_eV": -0.3}, "standard_errors": {}, "definitions": {"electron_barrier_eV": "The substrate's conduction edge less the Fermi level.", "hole_barrier_eV": "The Fermi level less the substrate's valence edge.", "work_of_separation_J_per_m2": "The energy to part the interface into two relaxed slabs, with the film still strained.", "shortest_distance_across_A": "The shortest distance between an atom of the substrate and one of the film.", "interface_dipole_eV": "How far joining raises the film's levels against the substrate's, from where a common vacuum level puts them."}, "search": ["the learned potential PET-MAD, with D3's dispersion, relaxed 48 placings of 6 pairs of endings, and has a work of separation of 2.17 J/m² for this one", "Zr₃GeO₈ ends, before relaxing and in one cell of its face, in O₂, ZrGe at 0.9 Å, O₂ at 1.9 Å, O₂ at 2.6 Å", "NbSb₂ ends, before relaxing and in one cell of its face, in Nb, Sb at 0.6 Å, Sb at 2.2 Å, Nb at 2.8 Å"], "other_endings": ["in the same DFT with Zr₃GeO₈ ending in O₂, Zr₂ at 1.0 Å, O₂ at 1.9 Å, O₂ at 2.6 Å, which ranks 0.13 J/m² behind: electron barrier 1.02 eV, hole barrier 4.69 eV, dipole −0.21 eV and work of separation 1.65 J/m², with a bare ionisation energy of 8.78 eV for Zr₃GeO₈ and Nb–O nearest across (its joined cell's furthest atom, of Nb, moved 1.15 Å)", "in the same DFT with NbSb₂ ending in Sb, Nb at 2.0 Å, Sb at 2.6 Å, which ranks 1.21 J/m² behind: electron barrier 2.16 eV, hole barrier 3.55 eV, dipole −0.43 eV and work of separation 0.50 J/m², with a bare work function of 4.68 eV for NbSb₂ and Sb–O nearest across (its joined cell's furthest atom, of Sb, moved 1.46 Å; less sure, for a rearranged joined cell and a rearranged bare slab)"], "bonding": "shortest distance across 2.05 Å (Nb–O, the film's atom first); contacts within 1.17 times their covalent radii and 0.7 Å of both atoms' shortest: Nb–O 10.6 per nm² at 2.05–2.44 Å, Nb–Ge 1.3 per nm² at 2.65 Å, Sb–Zr 2.7 per nm² at 3.31–3.49 Å", "structure": {"cell_A": [[5.009, 5.009, 0.0], [-10.018, 5.009, 0.0], [0.0, 0.0, 48.0]], "symbols": "O O Zr Zr O O O O Zr Ge O O O O Zr Zr O O O O Zr Ge O O O O Zr Zr O O O O Zr Ge O O O O Zr Zr O O O O Zr Ge O O O O Zr Zr O O O O Zr Ge O O O O Zr Zr O O O O Zr Ge O O O O Zr Zr O O O O Zr Ge O O O O Zr Zr O O O O Zr Ge O O O O Zr Zr O O O O Zr Ge O O O O Zr Zr O O O O Zr Ge O O O O Zr Zr O O O O Zr Ge O O O O Zr Zr O O O O Zr Ge O O Sb Sb Nb Sb Sb Nb Sb Sb Nb Sb Sb Nb Sb Sb Nb Sb Sb Nb Sb Sb Nb Sb Sb Nb Sb Sb Nb Sb Sb Nb Sb Sb Nb Sb Sb Nb Sb Sb Nb Sb Sb Nb Sb Sb Nb Sb Sb Nb", "substrate_atoms": 144, "positions_from_the_learned_potential_A": [[-3.85, 6.19, 6.72], [-6.18, 3.85, 6.72], [-5.01, 7.52, 7.67], [-2.51, 5.02, 7.67], [-1.5, 6.52, 8.57], [-3.51, 8.52, 8.56], [-3.94, 6.09, 9.39], [-6.08, 3.93, 9.39], [-2.51, 7.51, 10.28], [-5.01, 5.01, 10.3], [-3.93, 8.94, 11.22], [-1.08, 6.09, 11.21], [-6.53, 3.49, 11.96], [-3.49, 6.53, 11.96], [-2.5, 5.01, 12.91], [-5.01, 7.51, 12.91], [-4.02, 9.03, 13.86], [-0.99, 5.99, 13.86], [-6.44, 3.57, 14.59], [-3.57, 6.44, 14.59], [-5.01, 5.01, 15.52], [-2.5, 7.51, 15.52], [-1.44, 6.44, 16.46], [-3.57, 8.58, 16.46], [-4.02, 5.99, 17.19], [-5.99, 4.02, 17.19], [-5.01, 7.51, 18.14], [-2.5, 5.01, 18.14], [-1.52, 6.53, 19.09], [-3.49, 8.5, 19.09], [-3.94, 6.08, 19.81], [-6.08, 3.94, 19.81], [-2.5, 7.51, 20.75], [-5.01, 5.01, 20.75], [-3.96, 8.96, 21.74], [-1.06, 6.09, 21.69], [-6.57, 3.51, 22.47], [-3.5, 6.55, 22.44], [-2.5, 4.98, 23.25], [-4.98, 7.51, 23.41], [-4.11, 9.08, 24.37], [-1.14, 6.12, 24.24], [-6.45, 3.73, 25.17], [-3.56, 6.51, 25.19], [-4.86, 5.0, 26.03], [-2.45, 7.6, 26.09], [-1.14, 6.62, 26.85], [-3.52, 8.73, 26.99], [1.16, 1.18, 6.72], [3.84, 3.85, 6.72], [-0.0, 2.51, 7.67], [-7.52, 5.02, 7.67], [-6.51, 6.52, 8.57], [1.5, 3.51, 8.56], [1.07, 1.08, 9.39], [-6.08, 8.94, 9.39], [2.5, 2.51, 10.28], [-0.0, 0.0, 10.3], [1.08, 3.93, 11.22], [-6.09, 6.09, 11.21], [3.49, 3.49, 11.96], [1.52, 1.52, 11.96], [-7.51, 5.01, 12.91], [-0.0, 2.5, 12.91], [0.99, 4.02, 13.86], [-5.99, 5.99, 13.86], [3.57, 3.57, 14.59], [1.44, 1.44, 14.59], [0.0, 0.0, 15.52], [2.5, 2.5, 15.52], [-6.44, 6.44, 16.46], [1.44, 3.57, 16.46], [0.99, 0.99, 17.19], [4.02, 4.02, 17.19], [-0.0, 2.5, 18.14], [-7.51, 5.01, 18.14], [-6.53, 6.53, 19.09], [1.52, 3.49, 19.09], [1.07, 1.07, 19.81], [-6.08, 8.95, 19.81], [2.5, 2.5, 20.75], [0.0, 0.0, 20.75], [1.08, 3.95, 21.72], [-6.05, 6.05, 21.79], [-6.54, 8.46, 22.52], [-8.47, 6.53, 22.48], [-7.54, 5.0, 23.42], [-0.0, 2.47, 23.38], [0.99, 4.03, 24.35], [-6.17, 6.19, 24.59], [3.48, 3.63, 25.48], [1.21, 1.51, 25.17], [4.86, 5.06, 26.05], [-7.34, 7.1, 26.11], [-5.13, 6.46, 27.42], [-0.47, 4.07, 27.44], [1.16, 6.19, 6.72], [-1.17, 3.85, 6.72], [-5.01, 2.51, 7.67], [2.5, 5.02, 7.67], [-1.5, 1.51, 8.57], [-3.51, 3.51, 8.56], [1.07, 6.09, 9.39], [-1.07, 3.93, 9.39], [-2.51, 2.51, 10.28], [-0.0, 5.01, 10.3], [-3.93, 3.93, 11.22], [-1.08, 1.08, 11.21], [-1.52, 3.49, 11.96], [1.52, 6.53, 11.96], [2.5, 5.01, 12.91], [0.0, 7.51, 12.91], [-4.02, 4.02, 13.86], [-0.99, 0.99, 13.86], [-1.44, 3.57, 14.59], [1.44, 6.44, 14.59], [-0.0, 5.01, 15.52], [-2.5, 2.5, 15.52], [-1.44, 1.44, 16.46], [-3.57, 3.57, 16.46], [0.99, 5.99, 17.19], [-0.99, 4.02, 17.19], [0.0, 7.51, 18.14], [2.5, 5.01, 18.14], [-1.52, 1.52, 19.09], [-3.49, 3.49, 19.09], [1.07, 6.08, 19.81], [-1.07, 3.94, 19.81], [-2.5, 2.5, 20.75], [-0.0, 5.01, 20.75], [-3.94, 3.94, 21.7], [-1.05, 1.04, 21.75], [-1.49, 3.48, 22.35], [1.52, 6.54, 22.41], [2.46, 4.99, 23.32], [-5.01, 2.54, 23.31], [-4.07, 4.13, 24.24], [-1.16, 1.05, 24.38], [-1.46, 3.63, 24.84], [1.25, 6.55, 25.01], [-0.17, 5.09, 25.75], [-2.51, 2.52, 25.74], [-1.63, 1.56, 26.9], [-3.27, 3.8, 26.76], [-4.4, 2.97, 41.28], [-4.77, 5.84, 40.63], [-5.29, 3.84, 38.64], [-7.43, 5.98, 38.07], [-4.5, 5.55, 36.44], [-4.14, 2.7, 35.85], [-7.22, 5.79, 33.84], [-5.25, 3.78, 33.38], [-3.34, 4.33, 31.39], [-5.49, 6.51, 30.9], [-5.01, 3.56, 29.18], [-6.94, 5.93, 28.51], [-9.41, 5.48, 41.28], [0.23, 3.33, 40.63], [-0.28, 1.34, 38.64], [-2.42, 3.48, 38.07], [0.51, 3.04, 36.44], [-9.14, 5.2, 35.85], [-2.21, 3.29, 33.84], [-0.24, 1.27, 33.38], [1.72, 1.86, 31.35], [-0.49, 3.99, 30.87], [0.07, 1.1, 29.13], [-2.06, 3.24, 28.57], [-1.9, 5.48, 41.28], [-2.27, 8.34, 40.63], [-2.78, 6.34, 38.64], [-4.92, 8.49, 38.07], [-1.99, 8.05, 36.44], [-1.63, 5.2, 35.85], [-4.71, 8.3, 33.84], [-2.75, 6.28, 33.38], [-0.81, 6.86, 31.37], [-7.9, 4.04, 30.66], [-2.67, 6.09, 29.36], [-4.79, 8.1, 28.65], [-6.91, 7.98, 41.28], [2.74, 5.84, 40.63], [2.23, 3.84, 38.64], [0.09, 5.98, 38.07], [3.02, 5.55, 36.44], [-6.64, 7.7, 35.85], [0.3, 5.79, 33.84], [2.26, 3.78, 33.38], [4.23, 4.36, 31.32], [-2.93, 1.47, 30.7], [2.42, 3.7, 29.16], [0.04, 5.74, 28.68]], "relaxed_positions_A": [[-3.85, 6.19, 6.72], [-6.18, 3.85, 6.72], [-5.01, 7.52, 7.67], [-2.51, 5.02, 7.67], [-1.5, 6.52, 8.57], [-3.51, 8.52, 8.56], [-3.94, 6.09, 9.39], [-6.08, 3.93, 9.39], [-2.51, 7.51, 10.28], [-5.01, 5.01, 10.3], [-3.93, 8.94, 11.22], [-1.08, 6.09, 11.21], [-6.53, 3.49, 11.96], [-3.49, 6.53, 11.96], [-2.5, 5.01, 12.91], [-5.01, 7.51, 12.91], [-4.02, 9.03, 13.86], [-0.99, 5.99, 13.86], [-6.44, 3.57, 14.59], [-3.57, 6.44, 14.59], [-5.01, 5.01, 15.52], [-2.5, 7.51, 15.52], [-1.44, 6.44, 16.46], [-3.57, 8.58, 16.46], [-4.02, 5.99, 17.19], [-5.99, 4.02, 17.19], [-5.01, 7.51, 18.14], [-2.5, 5.01, 18.14], [-1.52, 6.53, 19.09], [-3.49, 8.5, 19.09], [-3.94, 6.08, 19.81], [-6.08, 3.94, 19.81], [-2.5, 7.51, 20.75], [-5.01, 5.01, 20.75], [-3.95, 8.95, 21.68], [-1.08, 6.09, 21.65], [-6.56, 3.52, 22.42], [-3.5, 6.55, 22.43], [-2.51, 4.98, 23.29], [-5.0, 7.49, 23.41], [-4.13, 9.08, 24.3], [-1.1, 6.1, 24.2], [-6.48, 3.67, 25.09], [-3.56, 6.49, 25.15], [-4.92, 5.02, 26.05], [-2.48, 7.59, 26.07], [-1.18, 6.6, 26.81], [-3.62, 8.71, 26.88], [1.16, 1.18, 6.72], [3.84, 3.85, 6.72], [-0.0, 2.51, 7.67], [-7.52, 5.02, 7.67], [-6.51, 6.52, 8.57], [1.5, 3.51, 8.56], [1.07, 1.08, 9.39], [-6.08, 8.94, 9.39], [2.5, 2.51, 10.28], [-0.0, 0.0, 10.3], [1.08, 3.93, 11.22], [-6.09, 6.09, 11.21], [3.49, 3.49, 11.96], [1.52, 1.52, 11.96], [-7.51, 5.01, 12.91], [0.0, 2.5, 12.91], [0.99, 4.02, 13.86], [-5.99, 5.99, 13.86], [3.57, 3.57, 14.59], [1.44, 1.44, 14.59], [0.0, 0.0, 15.52], [2.5, 2.5, 15.52], [-6.44, 6.44, 16.46], [1.44, 3.57, 16.46], [0.99, 0.99, 17.19], [4.02, 4.02, 17.19], [0.0, 2.5, 18.14], [-7.51, 5.01, 18.14], [-6.53, 6.53, 19.09], [1.52, 3.49, 19.09], [1.07, 1.07, 19.81], [-6.08, 8.95, 19.81], [2.5, 2.5, 20.75], [0.0, 0.0, 20.75], [1.09, 3.95, 21.67], [-6.06, 6.07, 21.72], [-6.54, 8.47, 22.49], [-8.49, 6.53, 22.45], [-7.56, 4.99, 23.42], [-0.0, 2.47, 23.41], [1.0, 4.02, 24.32], [-6.12, 6.11, 24.49], [3.48, 3.54, 25.42], [1.24, 1.48, 25.15], [4.84, 5.0, 26.06], [-7.34, 7.03, 26.15], [-5.06, 6.49, 27.49], [-0.5, 4.07, 27.45], [1.16, 6.19, 6.72], [-1.17, 3.85, 6.72], [-5.01, 2.51, 7.67], [2.5, 5.02, 7.67], [-1.5, 1.51, 8.57], [-3.51, 3.51, 8.56], [1.07, 6.09, 9.39], [-1.07, 3.93, 9.39], [-2.51, 2.51, 10.28], [-0.0, 5.01, 10.3], [-3.93, 3.93, 11.22], [-1.08, 1.08, 11.21], [-1.52, 3.49, 11.96], [1.52, 6.53, 11.96], [2.5, 5.01, 12.91], [0.0, 7.51, 12.91], [-4.02, 4.02, 13.86], [-0.99, 0.99, 13.86], [-1.44, 3.57, 14.59], [1.44, 6.44, 14.59], [0.0, 5.01, 15.52], [-2.5, 2.5, 15.52], [-1.44, 1.44, 16.46], [-3.57, 3.57, 16.46], [0.99, 5.99, 17.19], [-0.99, 4.02, 17.19], [0.0, 7.51, 18.14], [2.5, 5.01, 18.14], [-1.52, 1.52, 19.09], [-3.49, 3.49, 19.09], [1.07, 6.08, 19.81], [-1.07, 3.94, 19.81], [-2.5, 2.5, 20.75], [0.0, 5.01, 20.75], [-3.94, 3.94, 21.67], [-1.07, 1.04, 21.7], [-1.49, 3.48, 22.35], [1.5, 6.53, 22.38], [2.46, 5.0, 23.33], [-5.02, 2.55, 23.32], [-4.08, 4.11, 24.24], [-1.13, 1.01, 24.35], [-1.46, 3.62, 24.85], [1.3, 6.56, 24.96], [-0.12, 5.12, 25.77], [-2.51, 2.54, 25.79], [-1.59, 1.58, 26.9], [-3.29, 3.81, 26.78], [-4.33, 2.97, 41.31], [-4.7, 5.83, 40.66], [-5.21, 3.84, 38.67], [-7.35, 5.98, 38.1], [-4.42, 5.54, 36.47], [-4.06, 2.69, 35.88], [-7.14, 5.79, 33.87], [-5.18, 3.77, 33.41], [-3.27, 4.34, 31.42], [-5.41, 6.55, 30.93], [-5.01, 3.53, 29.2], [-6.85, 5.94, 28.51], [-9.34, 5.47, 41.31], [0.31, 3.33, 40.66], [-0.2, 1.33, 38.67], [-2.34, 3.47, 38.1], [0.59, 3.04, 36.47], [-9.07, 5.2, 35.88], [-2.13, 3.28, 33.87], [-0.17, 1.27, 33.41], [1.78, 1.9, 31.38], [-0.41, 4.0, 30.91], [0.12, 1.16, 29.14], [-2.01, 3.28, 28.59], [-1.82, 5.47, 41.31], [-2.19, 8.34, 40.66], [-2.71, 6.34, 38.67], [-4.85, 8.48, 38.1], [-1.91, 8.05, 36.47], [-1.55, 5.2, 35.88], [-4.64, 8.29, 33.87], [-2.67, 6.28, 33.41], [-0.74, 6.85, 31.42], [-7.86, 4.1, 30.68], [-2.61, 6.12, 29.39], [-4.73, 8.15, 28.65], [-6.83, 7.98, 41.31], [2.82, 5.83, 40.66], [2.3, 3.84, 38.67], [0.16, 5.98, 38.1], [3.09, 5.54, 36.47], [-6.56, 7.7, 35.88], [0.37, 5.79, 33.87], [2.34, 3.77, 33.41], [4.26, 4.37, 31.34], [-2.92, 1.47, 30.71], [2.48, 3.72, 29.14], [0.05, 5.7, 28.65]], "largest_force_eV_per_A": 0.07}, "notes_on_the_results": {"warnings": ["NbSb₂ has few states at its Fermi level, which its faces, strain or doping can therefore move, and it's calculated without spin–orbit coupling.", "The joined cell has rearranged, moving an atom of O in Zr₃GeO₈ by 2.1 Å, and another search could end elsewhere.", "The crystals have begun to react or mix, and the values include that. These atoms have lost at least half of their shortest bonds to their own crystal, and are bonded to the other: 2 O of Zr₃GeO₈ (from Ge to Nb)."]}, "run_times": ["structure search with the learned potential PET-MAD and D3 (192 atoms): 667 s on 16 vCPUs (AMD EPYC).", "r²SCAN+rVV10 potentials and edges of a bulk crystal in our DFT code (12 atoms): 9 s on 16 vCPUs (Intel Xeon).", "HSE06 band edges of a bulk crystal in our DFT code (12 atoms): 13 s on 16 vCPUs (AMD EPYC).", "r²SCAN+rVV10 relaxation of a slab in our DFT code, 7 runs (48 to 192 atoms): 124 to 2,545 s each on 16 vCPUs (Intel Xeon).", "r²SCAN+rVV10 single point of a slab in our DFT code, 5 runs (144 to 192 atoms): 201 to 441 s each on 60 vCPUs (AMD EPYC, Intel Xeon).", "r²SCAN+rVV10 single point of a slab in our DFT code, 2 runs (48 atoms): 114 to 171 s each on 16 vCPUs (Intel Xeon)."]}